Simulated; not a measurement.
{"subject": "Diffusion of Si along the Σ9 (114)[1-10] symmetric tilt boundary of W (bcc)", "series": ["Solutes and the host's own atoms diffusing along the Σ9 (114)[1-10] symmetric tilt boundary of W (bcc), in which the moving element changes", "Diffusion of Si along grain boundaries of W (bcc), in which the boundary changes", "Diffusion of Si along the Σ9 (114)[1-10] symmetric tilt boundary of metals, in which the host changes"], "method": "Plane-wave PAW r²SCAN, at a cutoff of 330 eV, with no spin–orbit coupling, zero-point energy, tunnelling or entropy. The periodic cell has 136 sites and one defect, 9.0 Å from its images. Its size is fixed, as are the atoms at its second boundary, 13.0 Å away. The perfect crystal's cell has 128 sites, and meshes that are about as dense. A learned potential proposed the defect's forms and the hops between them, some of several atoms at once, within about 4.5 Å of the boundary. An optimiser of ours then relaxed on r²SCAN's forces the forms that might be lowest, and the forms and saddles of the lowest routes, aiming at 0.03 eV/Å, on 4 k-points and with a Gaussian smearing of 0.25 eV. Those runs had no spin. It passed by those of the host's hops that the potential, corrected by the case's DFT results, put about 0.3 eV or more under their route's top. Hops in which atoms pass from site to site in a ring round the cell were left out. Each relaxed hop was traced from end to end, in steps that move no atom by more than about 1 Å, so a short one may have no points but its ends and its top. No frequencies were calculated. Each energy is a single point on 24 k-points, with a search for lower electronic states, extrapolated from a smearing of 0.15 eV. There the program solves a few k-points and interpolates to the rest, and the search's trials take a coarser mesh. The other methods are such single points on r²SCAN's deciding structures, on 24 k-points, scaled to their own volume of W: PBEsol (330 eV, lengths × 0.9952) and RPBE (330 eV, lengths × 1.0091). Lengths, charges and moments are r²SCAN's. A route is a chain of hops that carries Si on without end, at least partly along the named direction, and its migration barrier is its highest point over that defect's lowest form. A guest and its vacancy or extra atom travel together, within about half the cell's width, so routes on which they part are left out. Each activation energy counts from the lowest state in its own cell, so where the boundary binds the mover it can have a higher one than the crystal and still carry more. An activation energy adds the cost of forming that defect from the lowest state of Si in the same cell, with the host's atoms taken from or given to the perfect crystal.", "known_errors": "In random cases without a gap, a second search, twice as hard and on another potential, changed the easiest direction's value by 0.03 eV on average (2% of the mean value), and by over 0.1 eV in 4 of 32, and the other direction's by 0.02 eV on average (1% of the mean value), and by over 0.1 eV in 3 of 32. In tests, mostly of metals' grain boundaries, a new search in a cell of about twice the area changed the easiest direction's value by 0.15 eV on average (8% of the mean value), and by over 0.1 eV in 7 of 12, and the other direction's by 0.13 eV on average (6% of the mean value), and by over 0.1 eV in 3 of 11. One ordered boundary or interface at 0 K isn't a real one, which is more disordered and has many routes.", "lab_check": "This sort missed its lab check, of activation energies in metals. Differences between guests in one metal were off by 0.41 eV, or 148% of their measured size. Differences between metals' self-diffusion were off by 0.50 eV, or 54% of their measured size. Most guests' measurements are of the triple product, which includes segregation, and were compared with the route's top over the guest in the perfect crystal. The median of three of our higher-energy boundaries stood for a polycrystal. Each was taken in its easiest direction, though a real polycrystal needs the harder ones too.", "clean_boundary": {"method": "r²SCAN", "crystal": "bcc", "sigma": 9, "disorientation_deg": 38.94, "energy_J_m2": 2.654, "excess_volume_A": 0.35, "work_of_separation_J_m2": 5.47, "roomiest_hole_radius_A": 2.22, "roomiest_hole_radius_in_the_bulk_A": 1.77, "repeat_in_coincidence_cells": 1, "found_by": "A search of 4,197 trials on interatomic potentials, ranked by the learned PET-MAD, varied the grains' slide, the boundary's number of atoms and its repeat, at the crystal's composition. r²SCAN relaxed the lowest candidates, and this is the lowest of those that ended soundly, or the simplest that ties with it."}, "doubts": ["Some of these results are doubtful; see the notes after them."], "in_the_perfect_crystal": [{"defect": "Si on a site", "searched": {"PET-MAD": {"starts": 5, "forms": 1}, "r²SCAN": {"forms": 1}}, "forms": [{"form": "A", "Si": {"neighbours_A": {"W": [2.75, 2.75, 2.75, 2.75, 2.75, 2.75, 2.75, 2.75, 3.14, 3.14, 3.14, 3.14, 3.14, 3.14]}, "next_atom_beyond_those_A": 4.48, "Voronoi_volume_A3": 15.9, "from_the_nearest_W_site_A": 0.0, "Bader_charge_e": -0.4}, "over_the_lowest_form_eV": {"r²SCAN": 0.0}}], "lowest_form_over_the_lowest_state_of_Si_here_eV": {"r²SCAN": 0.0, "PBEsol": 0.0, "RPBE": 0.0}}, {"defect": "Si in place of W, with one W vacancy", "searched": {"PET-MAD": {"starts": 25, "forms": 5, "paths": 8}, "r²SCAN": {"forms": 2, "paths": 2}}, "forms": [{"form": "A", "Si": {"neighbours_A": {"W": [2.7, 2.7, 2.7, 2.8, 2.8, 2.8, 2.91, 3.01, 3.01, 3.01, 3.26, 3.26, 3.26]}, "next_atom_beyond_those_A": 4.3, "Voronoi_volume_A3": 17.7, "from_the_nearest_W_site_A": 0.19, "Bader_charge_e": -0.38}, "emptiest_W_site_before_it_was_emptied": {"neighbours_A": {"W": [2.74, 2.74, 2.74, 2.74, 2.74, 2.74, 2.74, 2.74, 3.17, 3.17, 3.17, 3.17, 3.17, 3.17]}, "next_atom_beyond_those_A": 4.48, "Voronoi_volume_A3": 15.9}, "nearest_atom_to_that_site_now_A": 2.56, "Si_to_that_A": 2.56, "over_the_lowest_form_eV": {"r²SCAN": 0.0}}, {"form": "B", "Si": {"neighbours_A": {"W": [2.72, 2.72, 2.72, 2.72, 2.77, 2.77, 2.77, 2.77, 3.13, 3.13, 3.13, 3.13, 3.18]}, "next_atom_beyond_those_A": 4.43, "Voronoi_volume_A3": 16.1, "from_the_nearest_W_site_A": 0.04, "Bader_charge_e": -0.48}, "emptiest_W_site_before_it_was_emptied": {"neighbours_A": {"W": [2.74, 2.74, 2.74, 2.74, 2.74, 2.74, 2.74, 2.74, 3.17, 3.17, 3.17, 3.17, 3.17, 3.17]}, "next_atom_beyond_those_A": 4.48, "Voronoi_volume_A3": 15.9}, "nearest_atom_to_that_site_now_A": 2.71, "Si_to_that_A": 3.13, "over_the_lowest_form_eV": {"r²SCAN": 0.31}}], "lowest_form_over_the_lowest_state_of_Si_here_eV": {"r²SCAN": 3.23, "PBEsol": 3.13, "RPBE": 2.9}, "main_hops": [{"hop": 1, "between_forms": ["A", "A"], "atoms_that_move_A": [["Si", 2.37]], "Si_at_the_top": {"neighbours_A": {"W": [2.62, 2.62, 2.62, 2.62, 2.62, 2.62]}, "next_atom_beyond_those_A": 3.43, "Voronoi_volume_A3": 19.1, "Bader_charge_e": -0.27}, "top_over_its_two_ends_eV": {"r²SCAN": [0.36, 0.36]}, "top_over_the_lowest_form_eV": {"r²SCAN": 0.36}}, {"hop": 2, "between_forms": ["A", "B"], "atoms_that_move_A": [["W", 2.68]], "W_at_the_top": {"neighbours_A": {"W": [2.64, 2.64, 2.7, 2.72, 2.72], "Si": [2.65]}, "next_atom_beyond_those_A": 3.22, "Voronoi_volume_A3": 19.4, "Bader_charge_e": 0.14}, "top_over_its_two_ends_eV": {"r²SCAN": [2.02, 1.71]}, "top_over_the_lowest_form_eV": {"r²SCAN": 2.02}}], "lowest_route_in_any_direction": {"hops_in_a_repeat": 5, "repeat_A": 2.74, "highest_hop": 2, "migration_barrier_eV": {"r²SCAN": 2.02, "PBEsol": 1.84, "RPBE": 1.79}}}, {"defect": "Si as an interstitial, or on a site beside an interstitial W atom", "not_calculated": "The learned potential put this defect's forms, and any routes that it found, over 1 eV above another's."}], "at_the_boundary": [{"defect": "Si on a site", "searched": {"PET-MAD": {"starts": 28, "forms": 12}, "r²SCAN": {"forms": 1}}, "forms": [{"form": "A", "Si": {"height_A": 0.06, "neighbours_A": {"W": [2.56, 2.59, 2.63, 2.65, 2.65, 2.65, 2.65, 2.92, 2.93, 3.01, 3.01]}, "next_atom_beyond_those_A": 4.28, "Voronoi_volume_A3": 14.7, "from_the_nearest_W_site_A": 0.05, "Bader_charge_e": -0.64}, "over_the_lowest_form_eV": {"r²SCAN": 0.0}}], "lowest_form_over_the_lowest_state_of_Si_here_eV": {"r²SCAN": 0.0, "PBEsol": 0.0, "RPBE": 0.0}}, {"defect": "Si in place of W, with one W vacancy", "searched": {"PET-MAD": {"starts": 282, "forms": 319, "paths": 839}, "r²SCAN": {"forms": 25, "paths": 7, "further_tops_looked_at": 44}}, "forms": [{"form": "A", "Si": {"height_A": 0.08, "neighbours_A": {"W": [2.57, 2.58, 2.62, 2.62, 2.64, 2.64, 2.67, 2.87, 2.94, 2.94, 2.94]}, "next_atom_beyond_those_A": 4.27, "Voronoi_volume_A3": 14.5, "from_the_nearest_W_site_A": 0.06, "Bader_charge_e": -0.64}, "emptiest_W_site_before_it_was_emptied": {"height_A": 1.31, "neighbours_A": {"W": [2.68, 2.68, 2.69, 2.69, 2.69, 2.69, 2.76, 3.11, 3.17, 3.2, 3.2, 3.46, 3.46]}, "next_atom_beyond_those_A": 4.25, "Voronoi_volume_A3": 16.9}, "nearest_atom_to_that_site_now_A": 1.48, "Si_to_that_A": 6.29, "host_atoms_well_off_their_sites": 1, "over_the_lowest_form_eV": {"r²SCAN": 0.0}}, {"form": "B", "Si": {"height_A": 0.06, "neighbours_A": {"W": [2.53, 2.57, 2.63, 2.63, 2.63, 2.64, 2.66, 2.87, 2.89, 3.01, 3.04]}, "next_atom_beyond_those_A": 4.23, "Voronoi_volume_A3": 14.5, "from_the_nearest_W_site_A": 0.09, "Bader_charge_e": -0.61}, "emptiest_W_site_before_it_was_emptied": {"height_A": 0.05, "neighbours_A": {"W": [2.59, 2.63, 2.68, 2.69, 2.69, 2.69, 2.69, 2.98, 3.01, 3.08, 3.08]}, "next_atom_beyond_those_A": 4.28, "Voronoi_volume_A3": 15.6}, "nearest_atom_to_that_site_now_A": 2.25, "Si_to_that_A": 5.18, "over_the_lowest_form_eV": {"r²SCAN": 0.3}}, {"form": "C", "Si": {"height_A": 0.12, "neighbours_A": {"W": [2.55, 2.56, 2.57, 2.59, 2.62, 2.69, 2.76, 2.91, 3.01, 3.09]}, "next_atom_beyond_those_A": 4.12, "Voronoi_volume_A3": 15.8, "from_the_nearest_W_site_A": 0.13, "Bader_charge_e": -0.63}, "emptiest_W_site_before_it_was_emptied": {"height_A": 1.45, "neighbours_A": {"W": [2.68, 2.68, 2.69, 2.69, 2.7, 2.7, 2.76, 2.84, 3.11, 3.18, 3.18, 3.28, 3.28]}, "next_atom_beyond_those_A": 4.38, "Voronoi_volume_A3": 16.1}, "nearest_atom_to_that_site_now_A": 2.48, "Si_to_that_A": 2.64, "over_the_lowest_form_eV": {"r²SCAN": 0.59}}, {"form": "D", "Si": {"height_A": 0.04, "neighbours_A": {"W": [2.55, 2.58, 2.61, 2.61, 2.65, 2.65, 2.65, 2.85, 2.93, 3.01, 3.01]}, "next_atom_beyond_those_A": 4.26, "Voronoi_volume_A3": 14.5, "from_the_nearest_W_site_A": 0.09, "Bader_charge_e": -0.6}, "emptiest_W_site_before_it_was_emptied": {"height_A": 1.31, "neighbours_A": {"W": [2.68, 2.68, 2.69, 2.69, 2.69, 2.69, 2.76, 3.11, 3.17, 3.2, 3.2, 3.46, 3.46]}, "next_atom_beyond_those_A": 4.25, "Voronoi_volume_A3": 16.9}, "nearest_atom_to_that_site_now_A": 2.44, "Si_to_that_A": 4.43, "over_the_lowest_form_eV": {"r²SCAN": 0.62}}, {"form": "E", "Si": {"height_A": 1.47, "neighbours_A": {"W": [2.55, 2.6, 2.63, 2.63, 2.73, 2.76, 2.82, 2.87, 3.05, 3.11]}, "next_atom_beyond_those_A": 3.58, "Voronoi_volume_A3": 16.6, "from_the_nearest_W_site_A": 0.18, "Bader_charge_e": -0.61}, "emptiest_W_site_before_it_was_emptied": {"height_A": 0.05, "neighbours_A": {"W": [2.59, 2.63, 2.68, 2.69, 2.69, 2.69, 2.69, 2.98, 3.01, 3.08, 3.08]}, "next_atom_beyond_those_A": 4.28, "Voronoi_volume_A3": 15.6}, "nearest_atom_to_that_site_now_A": 2.27, "Si_to_that_A": 2.62, "over_the_lowest_form_eV": {"r²SCAN": 0.79}}, {"form": "F", "Si": {"height_A": 1.29, "neighbours_A": {"W": [2.69, 2.72, 2.73, 2.73, 2.82, 2.82, 2.94, 2.94, 2.95]}, "next_atom_beyond_those_A": 3.46, "Voronoi_volume_A3": 18.6, "from_the_nearest_W_site_A": 1.11, "Bader_charge_e": -0.41}, "emptiest_W_site_before_it_was_emptied": {"height_A": 2.12, "neighbours_A": {"W": [2.63, 2.68, 2.72, 2.75, 2.75, 2.8, 2.89, 2.89, 3.13, 3.13, 3.17, 3.18, 3.18]}, "next_atom_beyond_those_A": 4.14, "Voronoi_volume_A3": 16.4}, "nearest_atom_to_that_site_now_A": 1.71, "Si_to_that_A": 1.71, "over_the_lowest_form_eV": {"r²SCAN": 1.26}}, {"form": "G", "Si": {"height_A": 2.27, "neighbours_A": {"W": [2.55, 2.57, 2.59, 2.67, 2.68, 2.72, 2.98, 3.03, 3.03, 3.18, 3.18]}, "next_atom_beyond_those_A": 3.52, "Voronoi_volume_A3": 16.2, "from_the_nearest_W_site_A": 0.17, "Bader_charge_e": -0.49}, "emptiest_W_site_before_it_was_emptied": {"height_A": 1.31, "neighbours_A": {"W": [2.68, 2.68, 2.69, 2.69, 2.69, 2.69, 2.76, 3.11, 3.17, 3.2, 3.2, 3.46, 3.46]}, "next_atom_beyond_those_A": 4.25, "Voronoi_volume_A3": 16.9}, "nearest_atom_to_that_site_now_A": 1.84, "Si_to_that_A": 4.42, "host_atoms_well_off_their_sites": 1, "over_the_lowest_form_eV": {"r²SCAN": 2.62}}], "lowest_form_over_the_lowest_state_of_Si_here_eV": {"r²SCAN": 1.86, "PBEsol": 1.79, "RPBE": 1.72}, "main_hops": [{"hop": 1, "between_forms": ["E", "C"], "atoms_that_move_A": [["Si", 2.57]], "Si_at_the_top": {"height_A": 0.77, "neighbours_A": {"W": [2.38, 2.44, 2.52, 2.7, 2.72]}, "next_atom_beyond_those_A": 3.13, "Voronoi_volume_A3": 17.7, "Bader_charge_e": -0.43}, "top_over_its_two_ends_eV": {"r²SCAN": [0.62, 0.82]}, "top_over_the_lowest_form_eV": {"r²SCAN": 1.41}}, {"hop": 2, "between_forms": ["B", "D"], "atoms_that_move_A": [["W", 2.45]], "W_at_the_top": {"height_A": 0.66, "neighbours_A": {"W": [2.43, 2.51, 2.65, 2.74, 2.89, 3.02]}, "next_atom_beyond_those_A": 3.22, "Voronoi_volume_A3": 18.8, "Bader_charge_e": -0.11}, "top_over_its_two_ends_eV": {"r²SCAN": [1.73, 1.42]}, "top_over_the_lowest_form_eV": {"r²SCAN": 2.04}}, {"hop": 3, "between_forms": ["F", "G"], "atoms_that_move_A": [["Si", 1.86], ["W", 1.78]], "Si_at_the_top": {"height_A": 2.01, "neighbours_A": {"W": [2.57, 2.58]}, "next_atom_beyond_those_A": 2.86, "Voronoi_volume_A3": 17.4, "Bader_charge_e": -0.45}, "top_over_its_two_ends_eV": {"r²SCAN": [1.98, 0.63]}, "top_over_the_lowest_form_eV": {"r²SCAN": 3.25}}], "lowest_route_along_[1-10]": {"hops_in_a_repeat": 10, "repeat_A": {"[1-10]": 4.48, "[22-1]": 0.0}, "highest_hop": 2, "migration_barrier_eV": {"r²SCAN": 2.04, "PBEsol": 1.97, "RPBE": 1.92}}, "lowest_route_along_[22-1]": {"hops_in_a_repeat": 14, "repeat_A": {"[1-10]": 2.24, "[22-1]": 4.75}, "highest_hop": 3, "migration_barrier_eV": {"r²SCAN": 3.25, "PBEsol": 3.02, "RPBE": 2.89}}}, {"defect": "Si as an interstitial, or on a site beside an interstitial W atom", "searched": {"PET-MAD": {"starts": 194, "forms": 92, "paths": 761}, "r²SCAN": {"forms": 13, "paths": 9, "further_tops_looked_at": 40}}, "forms": [{"form": "A", "Si": {"height_A": 0.05, "neighbours_A": {"W": [2.42, 2.43, 2.46, 2.47, 2.5, 2.5, 2.71, 2.9]}, "next_atom_beyond_those_A": 3.45, "Voronoi_volume_A3": 14.1, "from_the_nearest_W_site_A": 1.74, "Bader_charge_e": -0.52}, "host_atoms_well_off_their_sites": 1, "over_the_lowest_form_eV": {"r²SCAN": 0.0}}, {"form": "B", "Si": {"height_A": 0.09, "neighbours_A": {"W": [2.42, 2.44, 2.46, 2.48, 2.5, 2.5, 2.71, 2.89]}, "next_atom_beyond_those_A": 3.46, "Voronoi_volume_A3": 14.1, "from_the_nearest_W_site_A": 1.73, "Bader_charge_e": -0.51}, "host_atoms_well_off_their_sites": 1, "over_the_lowest_form_eV": {"r²SCAN": 0.04}}, {"form": "C", "Si": {"height_A": 0.05, "neighbours_A": {"W": [2.42, 2.43, 2.46, 2.47, 2.5, 2.5, 2.7, 2.9]}, "next_atom_beyond_those_A": 3.43, "Voronoi_volume_A3": 14.1, "from_the_nearest_W_site_A": 1.74, "Bader_charge_e": -0.52}, "host_atoms_well_off_their_sites": 1, "over_the_lowest_form_eV": {"r²SCAN": 0.04}}, {"form": "D", "Si": {"height_A": 0.05, "neighbours_A": {"W": [2.43, 2.43, 2.46, 2.47, 2.5, 2.5, 2.7, 2.89]}, "next_atom_beyond_those_A": 3.45, "Voronoi_volume_A3": 14.1, "from_the_nearest_W_site_A": 1.74, "Bader_charge_e": -0.52}, "host_atoms_well_off_their_sites": 1, "over_the_lowest_form_eV": {"r²SCAN": 0.06}}, {"form": "E", "Si": {"height_A": 0.08, "neighbours_A": {"W": [2.42, 2.44, 2.46, 2.47, 2.5, 2.5, 2.7, 2.89]}, "next_atom_beyond_those_A": 3.46, "Voronoi_volume_A3": 14.1, "from_the_nearest_W_site_A": 1.73, "Bader_charge_e": -0.52}, "host_atoms_well_off_their_sites": 1, "over_the_lowest_form_eV": {"r²SCAN": 0.08}}, {"form": "F", "Si": {"height_A": 1.39, "neighbours_A": {"W": [2.29, 2.34, 2.46, 2.59, 2.6, 2.68, 2.69]}, "next_atom_beyond_those_A": 2.9, "Voronoi_volume_A3": 14.2, "from_the_nearest_W_site_A": 1.06, "Bader_charge_e": -0.25}, "W_atom_farthest_off_a_site": {"height_A": 0.86, "neighbours_A": {"Si": [2.29], "W": [2.58, 2.61, 2.68, 2.7, 2.83, 2.89]}, "next_atom_beyond_those_A": 3.05, "Voronoi_volume_A3": 16.1, "from_the_nearest_W_site_A": 1.24}, "Si_to_that_A": 2.29, "host_atoms_well_off_their_sites": 1, "over_the_lowest_form_eV": {"r²SCAN": 1.15}}, {"form": "G", "Si": {"height_A": 1.62, "neighbours_A": {"W": [2.4, 2.43, 2.59, 2.71, 2.71, 2.71, 2.72, 2.87, 2.88, 2.88, 3.1, 3.12]}, "next_atom_beyond_those_A": 3.99, "Voronoi_volume_A3": 14.2, "from_the_nearest_W_site_A": 0.48, "Bader_charge_e": -0.33}, "W_atom_farthest_off_a_site": {"height_A": 0.05, "neighbours_A": {"Si": [2.4], "W": [2.56, 2.6, 2.61, 2.74, 2.75, 2.87, 2.89, 2.89]}, "next_atom_beyond_those_A": 3.46, "Voronoi_volume_A3": 15.7, "from_the_nearest_W_site_A": 1.73}, "Si_to_that_A": 2.4, "host_atoms_well_off_their_sites": 2, "over_the_lowest_form_eV": {"r²SCAN": 2.03}}], "lowest_form_over_the_lowest_state_of_Si_here_eV": {"r²SCAN": 0.55, "PBEsol": 0.54, "RPBE": 0.39}, "main_hops": [{"hop": 1, "between_forms": ["C", "F"], "atoms_that_move_A": [["Si", 2.05], ["W", 1.18]], "Si_at_the_top": {"height_A": 0.91, "neighbours_A": {"W": [2.26, 2.3, 2.49, 2.57, 2.6, 2.73]}, "next_atom_beyond_those_A": 3.03, "Voronoi_volume_A3": 14.8, "Bader_charge_e": 0.06}, "top_over_its_two_ends_eV": {"r²SCAN": [1.52, 0.41]}, "top_over_the_lowest_form_eV": {"r²SCAN": 1.56}}, {"hop": 2, "between_forms": ["E", "G"], "atoms_that_move_A": [["W", 2.9], ["Si", 2.74], ["W", 1.88], ["W", 1.87]], "Si_at_the_top": {"height_A": 1.67, "neighbours_A": {"W": [2.6, 2.64, 2.65, 2.65, 2.67, 2.71, 2.75, 2.75, 2.88, 3.12, 3.12]}, "next_atom_beyond_those_A": 3.45, "Voronoi_volume_A3": 15.1, "Bader_charge_e": -0.48}, "top_over_its_two_ends_eV": {"r²SCAN": [3.95, 1.99]}, "top_over_the_lowest_form_eV": {"r²SCAN": 4.02}}], "lowest_route_along_[1-10]": {"hops_in_a_repeat": 4, "repeat_A": {"[1-10]": 4.48, "[22-1]": 0.0}, "highest_hop": 1, "migration_barrier_eV": {"r²SCAN": 1.56, "PBEsol": 1.53, "RPBE": 1.51}}, "lowest_route_along_[22-1]": {"hops_in_a_repeat": 6, "repeat_A": {"[1-10]": 2.24, "[22-1]": 4.75}, "highest_hop": 2, "migration_barrier_eV": {"r²SCAN": 4.02, "PBEsol": 3.73, "RPBE": 3.8}}}], "result": {"in the perfect crystal": {"carried_in_r²SCAN_by": "Si in place of W, with one W vacancy", "activation_energy_eV": {"r²SCAN": 5.25, "PBEsol": 4.98, "RPBE": 4.69}}, "along [1-10]": {"carried_in_r²SCAN_by": "Si as an interstitial, or on a site beside an interstitial W atom", "activation_energy_eV": {"r²SCAN": 2.11, "PBEsol": 2.07, "RPBE": 1.9}}, "along [22-1]": {"carried_in_r²SCAN_by": "Si as an interstitial, or on a site beside an interstitial W atom", "activation_energy_eV": {"r²SCAN": 4.57, "PBEsol": 4.28, "RPBE": 4.2}}, "segregation_energy_eV_negative_if_bound": {"r²SCAN": -1.72, "PBEsol": -1.56, "RPBE": -1.53}, "easiest_top_over_the_lowest_state_in_the_perfect_crystal_eV": {"r²SCAN": 0.39, "PBEsol": 0.51, "RPBE": 0.37}, "easiest_direction_less_the_perfect_crystal_eV": {"r²SCAN": -3.15, "PBEsol": -2.91, "RPBE": -2.78}, "agreement": "The methods agree on the sign. In r²SCAN, PBEsol and RPBE the activation energy is lower along the boundary. They span 0.37 eV, or 12% of the largest.", "with_the_segregation_energy_counted": {"about": "That difference plus the segregation energy is the change in the activation energy of the flux of Si, while it's dilute and in equilibrium with the perfect crystal. A strongly bound one soon fills its sites, and then gains less.", "easiest_direction_less_the_perfect_crystal_eV": {"r²SCAN": -4.86, "PBEsol": -4.47, "RPBE": -4.31}, "agreement": "The methods agree on the sign. In r²SCAN, PBEsol and RPBE that flux has a lower activation energy along the boundary. They span 0.55 eV, or 11% of the largest."}, "log10_rates": {"about": "The common logarithm of (kT/h) exp(−E/kT), per second, with that activation energy as E. The prefactor is assumed, and entropies and correlation are left out, so it may be off by a few powers of ten.", "at_100_C": {"easiest direction": {"r²SCAN": -15.6, "PBEsol": -15.1, "RPBE": -12.8, "spread": 2.8}, "perfect crystal": {"r²SCAN": -58.0, "PBEsol": -54.4, "RPBE": -50.5, "spread": 7.5}}, "at_400_C": {"easiest direction": {"r²SCAN": -2.7, "PBEsol": -2.4, "RPBE": -1.1, "spread": 1.6}, "perfect crystal": {"r²SCAN": -26.2, "PBEsol": -24.1, "RPBE": -22.0, "spread": 4.2}}}}, "structures": {"of": "Si as an interstitial, or on a site beside an interstitial W atom, at the boundary, relaxed in r²SCAN", "cell_A": [[8.9633, 0.0, 0.0], [0.0, 9.507, 0.0], [0.0, 0.0, 26.0919]], "boundary_at_z_A": 13.05, "symbols": "W W W W W W W W W W W W W W W W W W W W W W W W W W W W W W W W W W W W W W W W W W W W W W W W W W W W W W W W W W W W W W W W W W W W W W W W W W W W W W W W W W W W W W W W W W W W W W W W W W W W W W W W W W W W W W W W W W W W W W W W W W W W W W W W W W W W W W W W Si", "lowest_form_A": [[-1.12, 2.42, 0.05], [1.12, 4.51, 0.35], [1.12, 1.89, 1.45], [1.12, 1.8, 24.79], [3.36, 2.42, 0.05], [5.6, 4.51, 0.35], [5.6, 1.89, 1.45], [5.6, 1.8, 24.79], [1.12, 7.17, 0.05], [3.36, 9.26, 0.35], [3.36, 6.64, 1.45], [3.36, 6.55, 24.79], [5.6, 7.17, 0.05], [7.84, 9.26, 0.35], [7.84, 6.64, 1.45], [7.84, 6.55, 24.79], [-1.12, 4.04, 2.1], [3.36, 1.34, 2.85], [1.12, 3.48, 3.59], [1.12, 0.82, 4.35], [-1.12, 2.94, 5.07], [3.36, 0.3, 5.82], [1.11, 2.41, 6.57], [-1.12, 4.52, 7.32], [3.35, 1.89, 8.03], [1.11, 4.01, 8.8], [1.1, 1.35, 9.56], [-1.14, 3.49, 10.32], [3.39, 0.78, 10.89], [1.09, 2.98, 11.73], [3.31, 2.31, 13.12], [0.33, 0.3, 13.12], [1.1, 2.9, 14.53], [3.39, 0.75, 15.32], [-1.13, 3.43, 15.94], [1.11, 1.29, 16.69], [1.12, 3.95, 17.44], [3.36, 1.82, 18.2], [-1.12, 4.46, 18.92], [1.12, 2.35, 19.67], [3.36, 0.23, 20.42], [-1.12, 2.87, 21.16], [1.12, 0.74, 21.89], [1.12, 3.4, 22.65], [3.36, 1.27, 23.41], [-1.12, 3.98, 24.09], [3.36, 4.04, 2.1], [7.84, 1.34, 2.85], [5.6, 3.48, 3.59], [5.6, 0.81, 4.35], [3.36, 2.94, 5.07], [7.84, 0.3, 5.82], [5.6, 2.41, 6.56], [3.35, 4.51, 7.31], [7.84, 1.89, 8.04], [5.59, 4.0, 8.79], [5.59, 1.35, 9.53], [3.34, 3.49, 10.32], [7.78, 0.81, 10.96], [5.54, 2.95, 11.72], [7.8, 2.44, 13.11], [5.65, 0.2, 13.46], [5.56, 2.89, 14.51], [7.79, 0.77, 15.25], [3.35, 3.42, 15.94], [5.6, 1.3, 16.71], [5.6, 3.94, 17.44], [7.84, 1.83, 18.19], [3.36, 4.46, 18.93], [5.6, 2.35, 19.68], [7.84, 0.23, 20.42], [3.36, 2.87, 21.16], [5.6, 0.74, 21.89], [5.6, 3.4, 22.65], [7.84, 1.27, 23.41], [3.36, 3.98, 24.08], [1.12, 8.79, 2.11], [5.6, 6.1, 2.85], [3.36, 8.23, 3.59], [3.36, 5.57, 4.35], [1.12, 7.69, 5.08], [5.6, 5.05, 5.82], [3.36, 7.16, 6.56], [1.12, 9.28, 7.31], [5.61, 6.63, 8.04], [3.36, 8.74, 8.77], [3.36, 6.06, 9.51], [1.12, 8.22, 10.31], [5.61, 5.5, 11.0], [3.44, 7.55, 11.65], [5.64, 7.06, 13.1], [3.37, 4.99, 13.41], [3.44, 7.55, 14.58], [5.61, 5.47, 15.21], [1.13, 8.19, 15.93], [3.37, 6.01, 16.71], [3.37, 8.68, 17.47], [5.61, 6.57, 18.18], [1.12, 9.21, 18.92], [3.36, 7.1, 19.68], [5.6, 4.99, 20.41], [1.12, 7.62, 21.15], [3.36, 5.5, 21.89], [3.36, 8.16, 22.65], [5.6, 6.02, 23.41], [1.12, 8.73, 24.08], [5.6, 8.79, 2.11], [10.08, 6.1, 2.85], [7.84, 8.23, 3.59], [7.84, 5.57, 4.35], [5.6, 7.69, 5.07], [10.08, 5.05, 5.82], [7.84, 7.16, 6.57], [5.6, 9.27, 7.31], [10.08, 6.64, 8.06], [7.84, 8.76, 8.79], [7.85, 6.09, 9.55], [5.63, 8.21, 10.29], [10.08, 5.54, 11.04], [7.85, 7.68, 11.72], [10.14, 7.2, 13.1], [7.87, 5.08, 13.43], [7.86, 7.64, 14.52], [10.1, 5.49, 15.16], [5.63, 8.16, 15.95], [7.85, 6.04, 16.68], [7.85, 8.69, 17.45], [10.09, 6.57, 18.16], [5.6, 9.21, 18.92], [7.85, 7.1, 19.67], [10.08, 4.99, 20.41], [5.6, 7.62, 21.15], [7.84, 5.5, 21.88], [7.84, 8.16, 22.65], [10.08, 6.02, 23.41], [5.6, 8.73, 24.08], [2.79, -0.14, 13.1]], "top_of_the_easiest_route_A": [[-1.12, 2.42, 0.05], [1.12, 4.51, 0.35], [1.12, 1.89, 1.45], [1.12, 1.8, 24.79], [3.36, 2.42, 0.05], [5.6, 4.51, 0.35], [5.6, 1.89, 1.45], [5.6, 1.8, 24.79], [1.12, 7.17, 0.05], [3.36, 9.26, 0.35], [3.36, 6.64, 1.45], [3.36, 6.55, 24.79], [5.6, 7.17, 0.05], [7.84, 9.26, 0.35], [7.84, 6.64, 1.45], [7.84, 6.55, 24.79], [-1.14, 4.05, 2.1], [3.34, 1.35, 2.85], [1.09, 3.49, 3.59], [1.08, 0.83, 4.35], [-1.17, 2.95, 5.07], [3.31, 0.32, 5.82], [1.06, 2.43, 6.56], [-1.2, 4.54, 7.3], [3.3, 1.9, 8.05], [1.02, 4.02, 8.75], [1.04, 1.37, 9.54], [-1.21, 3.5, 10.32], [3.3, 0.85, 11.04], [1.04, 2.92, 11.7], [3.38, 2.45, 13.12], [1.19, 0.3, 13.47], [3.44, 0.67, 15.13], [-1.01, 3.37, 15.96], [1.2, 1.25, 16.67], [1.21, 3.91, 17.44], [3.43, 1.78, 18.17], [-1.03, 4.43, 18.94], [1.19, 2.32, 19.67], [3.42, 0.21, 20.42], [-1.07, 2.84, 21.16], [1.16, 0.72, 21.88], [1.15, 3.39, 22.65], [3.38, 1.26, 23.41], [-1.1, 3.97, 24.08], [3.34, 4.05, 2.11], [7.82, 1.35, 2.85], [5.57, 3.49, 3.59], [5.56, 0.83, 4.35], [3.32, 2.96, 5.07], [7.79, 0.32, 5.82], [5.54, 2.43, 6.57], [3.29, 4.55, 7.3], [7.77, 1.91, 8.05], [5.52, 4.03, 8.78], [5.53, 1.38, 9.57], [3.26, 3.47, 10.23], [7.75, 0.79, 11.01], [5.55, 3.0, 11.74], [7.83, 2.33, 13.09], [5.62, 0.16, 13.33], [5.73, 2.77, 14.58], [7.92, 0.7, 15.19], [3.46, 3.35, 16.01], [5.68, 1.22, 16.7], [5.71, 3.89, 17.51], [7.92, 1.78, 18.18], [3.44, 4.43, 18.94], [5.66, 2.31, 19.68], [7.9, 0.21, 20.42], [3.41, 2.84, 21.15], [5.64, 0.72, 21.89], [5.64, 3.39, 22.66], [7.87, 1.26, 23.41], [3.38, 3.97, 24.08], [1.1, 8.8, 2.1], [5.58, 6.11, 2.85], [3.33, 8.24, 3.59], [3.32, 5.58, 4.34], [1.07, 7.71, 5.07], [5.54, 5.07, 5.82], [3.29, 7.2, 6.56], [1.05, 9.3, 7.32], [5.51, 6.67, 8.04], [3.28, 8.79, 8.8], [3.25, 6.16, 9.51], [1.02, 8.3, 10.32], [5.5, 5.56, 10.95], [3.28, 7.79, 11.73], [5.54, 6.98, 13.12], [2.83, 5.15, 12.3], [3.4, 7.54, 14.52], [5.89, 5.5, 15.41], [1.2, 8.14, 15.92], [3.45, 5.99, 16.71], [3.44, 8.66, 17.43], [5.69, 6.56, 18.22], [1.19, 9.19, 18.91], [3.43, 7.08, 19.67], [5.66, 4.97, 20.43], [1.17, 7.6, 21.16], [3.41, 5.48, 21.89], [3.39, 8.14, 22.65], [5.62, 6.01, 23.42], [1.14, 8.73, 24.08], [5.58, 8.8, 2.11], [10.06, 6.11, 2.85], [7.81, 8.24, 3.58], [7.8, 5.58, 4.34], [5.55, 7.71, 5.07], [10.03, 5.07, 5.81], [7.78, 7.19, 6.56], [5.53, 9.3, 7.32], [10.0, 6.67, 8.03], [7.76, 8.79, 8.79], [7.71, 6.14, 9.51], [5.51, 8.27, 10.33], [9.81, 5.59, 10.9], [7.72, 7.7, 11.73], [10.03, 7.15, 13.09], [7.96, 4.97, 13.44], [7.87, 7.63, 14.5], [10.18, 5.47, 15.19], [5.67, 8.15, 15.94], [8.01, 6.03, 16.73], [7.93, 8.67, 17.44], [10.18, 6.55, 18.19], [5.67, 9.18, 18.92], [7.91, 7.08, 19.68], [10.14, 4.97, 20.42], [5.65, 7.6, 21.16], [7.89, 5.48, 21.89], [7.88, 8.15, 22.65], [10.1, 6.01, 23.41], [5.62, 8.73, 24.09], [1.17, 2.88, 14.5], [4.3, 4.71, 13.95]]}, "notes_on_the_results": {"doubts": ["For Si as an interstitial, or on a site beside an interstitial W atom, at the boundary: its highest hop along [22-1] moves 4 atoms at once, by 9.4 Å in all, in a cell only 9.0 Å wide, so its barrier may depend on that width."]}, "run_times": ["search for forms and paths on the learned potential PET-MAD, 33 runs (127 to 137 atoms): 2 to 1,376 s each on 8 vCPUs (AMD EPYC, Intel Xeon).", "search for forms and paths on the learned potential PET-MAD, 3 runs (135 to 137 atoms): 45 to 6,344 s each on 16 vCPUs (AMD EPYC, Intel Xeon).", "r²SCAN relaxations of forms, paths and saddles in the DFT code, 82 runs (127 to 137 atoms): 53 to 3,086 s each on 8 vCPUs (AMD EPYC, Intel Xeon).", "r²SCAN single point, with a search for lower electronic states, in the DFT code, 25 runs (127 to 137 atoms): 30 to 54 s each on one H100.", "PBEsol stresses of the perfect crystal, for its lattice, in the DFT code (1 atoms): 4 s on 16 vCPUs (AMD EPYC).", "PBEsol single point, with a search for lower electronic states, in the DFT code, 3 runs (128 to 136 atoms): 88 to 1,299 s each on 16 vCPUs (AMD EPYC, Intel Xeon).", "RPBE stresses of the perfect crystal, for its lattice, in the DFT code (1 atoms): 5 s on 16 vCPUs (AMD EPYC).", "RPBE single point, with a search for lower electronic states, in the DFT code, 3 runs (128 to 136 atoms): 81 to 405 s each on 16 vCPUs (AMD EPYC, Intel Xeon).", "PBEsol single point, with a search for lower electronic states, in the DFT code, 10 runs (127 to 137 atoms): 13 to 31 s each on one H100.", "RPBE single point, with a search for lower electronic states, in the DFT code, 10 runs (127 to 137 atoms): 16 to 38 s each on one H100.", "r²SCAN relaxations of forms, paths and saddles in the DFT code, 12 runs (137 atoms): 11 to 35 s each on one H100.", "force constants on the learned potential PET-MAD, from which DFT's optimiser starts, 10 runs (137 atoms): 26 to 55 s each on 8 vCPUs (AMD EPYC, Intel Xeon).", "r²SCAN single point, with a search for lower electronic states, in the DFT code (136 atoms): 35 s on one H200.", "r²SCAN single point, with a search for lower electronic states, in the DFT code (128 atoms): 241 s on 16 vCPUs (AMD EPYC)."]}